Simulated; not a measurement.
{"series": "Local modes of Si_Hf–O_i(+2) across hosts", "what_changes": "the host", "about": "These values are gathered from the members' own records, and the series may have further members that aren't given here. A pair of members is compared in the methods that have both. The methods disagree on it if two put it in opposite orders, each by more than any stated margin, and it's otherwise too close to tell if one is within that margin. Signs are counted likewise. A percentage is null where the mean size is within the margin. Agreement between methods doesn't show that they're right.", "quantities": [{"quantity": "the harmonic wavenumber of the highest local vibrational mode of the defect's light atoms and their neighbours, in cm⁻¹", "methods_and_checks": ["Plane-wave PAW DFT in VASP, by finite displacements, in cells of 64 to 224 sites. Each method relaxes the defect itself, on one fixed lattice. A mode counts as local only outside the host's phonon bands, so a defect with none may still vibrate faster than one whose mode lies in a gap between them. Another method's value is for the mode that is highest in r²SCAN, though it may not be that method's own highest. It's r²SCAN's value times their ratio, which may be from a smaller cell or fewer k-points. A small v is a vacancy. For modes of heavier atoms, r²SCAN passed a check against 45 measured lines in semiconductors, with none in an oxide. It found no mode for one. Its harmonic values of the rest were 2.0% off on average and 9% at worst, and its changes between defects in one host were 8% off, with the right sign in 269 of the 270 that were over 3%. HSE06 was about 2% off, and PBEsol and RPBE 3 to 4% too low."], "members": [{"member": "Hf₀.₅Zr₀.₅O₂ in hafnia's polar orthorhombic form, with Hf and Zr in alternate (001) planes", "note": "In r²SCAN it lies 20% above the host's phonon bands. The light atom with the largest share is O (41%), which is nearest to O at 1.46 Å and Si at 1.74 Å.", "r²SCAN": 941.0, "HSE06": 1034.0, "PBEsol": 927.0, "RPBE": 911.0}, {"member": "polar orthorhombic HfO₂", "note": "In r²SCAN it lies 21% above the host's phonon bands. The light atom with the largest share is O (54%), which is nearest to O at 1.46 Å and Si at 1.70 Å.", "r²SCAN": 949.0, "HSE06": 1044.0, "PBEsol": 927.0, "RPBE": 909.0}], "agreement": {"margin": 10.0, "all methods": {"on_each_member's_sign": {"agree": 2, "disagree": 0}, "on_each_pair's_order": {"agree": 0, "disagree": 0, "too_close_to_tell": 1}}, "HSE06 against r²SCAN": {"on_each_member's_sign": {"agree": 2, "disagree": 0}, "on_each_pair's_order": {"agree": 0, "disagree": 0, "too_close_to_tell": 1}, "mean_difference": 94.0, "mean_absolute_difference_as_percent_of_the_mean_size": 9.9, "mean_absolute_difference_in_changes_between_members_as_percent_of_their_mean_size": null}, "PBEsol against r²SCAN": {"on_each_member's_sign": {"agree": 2, "disagree": 0}, "on_each_pair's_order": {"agree": 0, "disagree": 0, "too_close_to_tell": 1}, "mean_difference": -18.0, "mean_absolute_difference_as_percent_of_the_mean_size": 1.9, "mean_absolute_difference_in_changes_between_members_as_percent_of_their_mean_size": null}, "RPBE against r²SCAN": {"on_each_member's_sign": {"agree": 2, "disagree": 0}, "on_each_pair's_order": {"agree": 0, "disagree": 0, "too_close_to_tell": 1}, "mean_difference": -35.0, "mean_absolute_difference_as_percent_of_the_mean_size": 3.7, "mean_absolute_difference_in_changes_between_members_as_percent_of_their_mean_size": null}}}]}